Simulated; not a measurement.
{"property": "nucleation of a metal on a surface: a small cluster, flat against heaped", "metal": "Pd", "atoms": 4, "substrate": "TiN(111), with a full layer of F in the places of the next N", "series": ["Pd clusters on TiN(111), with a full layer of F in the places of the next N, by the number of atoms", "Clusters of 4 atoms on TiN(111), with a full layer of F in the places of the next N, by the metal", "Clusters of 4 Pd atoms, by the substrate"], "slab": "The slab was cut from the bulk crystal, with 7 atomic layers, of which 4 are Ti. The lowest 3 are held at the bulk's places. A held layer of O covers its back. Its cell has 108 atoms. The full, ordered layer is an idealised ending.", "method": "Plane-wave PAW DFT, with a dipole correction, a 3×3 k-mesh and 0.15 eV of Gaussian smearing, from which the energies are extrapolated to none. r²SCAN+rVV10 (cutoff 570 eV) chose the structures. RPBE (510 eV) and PBEsol (510 eV) relaxed those again wherever they give a value, with no wider search. All are on r²SCAN+rVV10's lattice. In the DFT code each final energy had a search for lower electronic states with collinear spins, which doesn't try every magnetic order. There is no spin–orbit, zero-point or thermal term, and no vibrations were calculated. The free atom is in each method's lowest state, which needn't be the real atom's.", "search": "The learned potentials PET-MAD-S v1.6.0 and PET-OMat-S v1.0.0 (with D3) and a third one relaxed 486 random, grown and altered starts, and any that split or came within 4.3 Å of its periodic image was dropped. r²SCAN+rVV10 at 450 eV on a 2×2 k-mesh shifted off Γ began to relax 17 of their low structures, and went on with 10, of which 6 had the full settings. A potential also chose some of the relaxations' steps, but every structure here ends on DFT's own forces (at most 0.06 eV/Å, or 0.08 in the other relaxed methods).", "definitions": "A cluster is heaped if an atom sits on top of others, or stands over 1.2 Å above one and clearly further from the slab, so an upright one counts. Any other is called flat, and can be tilted, puckered or even three-dimensional. Either may be a saddle. One under which a bond of the slab has parted counts apart, as reacted. Reactions, alloying and defects weren't searched for. But for their difference, the energies are of the lower of flat and heaped, and a positive binding is a gain.", "known_errors": "This method missed our own marks against measurements. In r²SCAN+rVV10, dimers' binding on metals had a median error of 47% (0.09 eV; always guessing the measured median gives 34%), too strong in 6 of 14, with the right sign in 10 of 11 changes over 0.1 eV. Lone atoms' binding, nearly all on metals, had a median error of 26% (0.53 eV; always guessing the measured median gives 15%), too strong in 21 of 26, with the right sign in 48 of 62 changes over 0.1 eV. Whether the flat cluster of six is the lower gave the observed wetting in 50 of 59 pairs, and wrongly said 'wets' in 9 and 'does not wet' in 0, while guessing that metals alone are wetted gets 50. No nitride, silica or passivated face was among these. A search of twice the effort from another seed, on 25 random pairs of this sort, ended over 0.1 eV lower for 8 of 129 structures and as much higher for 1 (by at most 1.2 eV, or 11% of that one's binding against free atoms). It found 6 forms that the first hadn't, and missed 3. With a denser mesh (and a metal one layer thicker) or a wider sheet, the binding per atom of 12 clusters of four against free atoms moved by at most 0.09 eV (2%). Heaped less flat moved by at most 0.11 eV (10% of its mean size), but for one case whose new search missed the lowest heap, by 2.0 eV.", "doubts": ["Bulk Pd is magnetic in r²SCAN+rVV10 and RPBE, which the real metal isn't.", "Some of these results are doubtful; see the notes after them."], "energies_eV": {"binding per atom, against lone adatoms": {"r²SCAN+rVV10": 1.0, "PBEsol": 1.02}, "binding of the last atom, against a lone adatom": {"r²SCAN+rVV10": 2.18}, "energy per atom over the bulk metal": {"r²SCAN+rVV10": 2.33, "RPBE": 1.66, "PBEsol": 2.44}, "binding per atom, against free atoms": {"r²SCAN+rVV10": 2.11, "RPBE": 1.44, "PBEsol": 2.01}, "binding against two clusters, of 2 and 2 atoms": {"r²SCAN+rVV10": 4.29, "RPBE": 3.59, "PBEsol": 4.75}}, "agreement_on_the_sign": {"binding per atom, against lone adatoms": "all 2 methods agree"}, "forms_not_found": {"flat": "Of the flat structures that r²SCAN+rVV10 followed, 5 became heaped and 1 reacted with the surface."}, "reacted_over_the_lowest_intact_in_r²SCAN+rVV10_eV": -0.73, "structures_in_r²SCAN+rVV10": {"surface_cell_ang": [[10.35, 0.0], [-5.17, 8.96]], "heaped": {"shape": "three-dimensional", "raised_atoms": 1, "distances_between_neighbours_ang": [2.53, 2.53, 2.53, 2.59, 2.59, 2.59], "each_atom's_nearest_in_the_slab_ang": ["F 4.83", "F 2.46", "F 2.46", "F 2.46"], "heights_over_the_clean_slab's_highest_atom_but_H_ang": [4.53, 2.49, 2.49, 2.48], "largest_move_of_a_slab_atom_but_H_ang": 0.09, "bader_charge_e": 0.29, "atoms'_Hirshfeld_moments_muB": [0.6, 0.5, 0.5, 0.5], "moment_of_the_cell_muB": 2.2, "work_function_eV": 3.94, "binding_within_the_cluster_lifted_off_and_frozen_eV": 7.54, "binding_of_that_frozen_cluster_to_the_slab_eV": 0.89, "distance_to_its_periodic_image_ang": 8.2, "atoms_from_its_middle_ang": ["Pd -0.01 0.00 1.53", "Pd 0.75 1.29 -0.51", "Pd 0.75 -1.29 -0.51", "Pd -1.49 0.00 -0.52"], "nearest_slab_atoms_ang": ["F -1.79 0.01 -2.96", "F 0.91 1.56 -2.95", "F 0.91 -1.55 -2.95"]}, "reacted": {"shape": "three-dimensional", "distances_between_neighbours_ang": [2.51, 2.53, 2.55, 2.56, 2.63, 2.64], "each_atom's_nearest_in_the_slab_ang": ["F 2.22, F 2.51", "F 3.77", "Ti 2.46, Ti 2.50, Ti 2.52", "F 3.47"], "heights_over_the_clean_slab's_highest_atom_but_H_ang": [2.19, 3.08, 0.67, 2.88], "slab_bonds_parted": {"F–Ti": 4}, "largest_move_of_a_slab_atom_but_H_ang": 3.53, "bader_charge_e": -0.58, "atoms'_Hirshfeld_moments_muB": [-0.4, -0.4, 0.0, -0.4], "moment_of_the_cell_muB": -1.1, "work_function_eV": 4.65, "distance_to_its_periodic_image_ang": 7.8, "atoms_from_its_middle_ang": ["Pd 1.34 0.76 -0.01", "Pd -1.03 0.78 0.88", "Pd -0.50 -0.15 -1.53", "Pd 0.19 -1.40 0.67"], "nearest_slab_atoms_ang": ["F 3.00 0.43 -1.45", "Ti -2.10 -0.10 -3.41", "Ti 0.42 -1.57 -3.36", "F 1.70 2.33 -1.95", "Ti 0.49 1.38 -3.28", "F -3.08 -1.64 -2.24", "F -3.05 1.45 -2.24", "F -0.40 -3.21 -2.23", "F 2.18 -1.80 -2.26", "F -0.57 3.04 -2.26"]}}, "lone_adatom": {"binding_against_the_free_atom_eV": {"r²SCAN+rVV10": 1.11, "PBEsol": 0.99}, "in_r²SCAN+rVV10": {"each_atom's_nearest_in_the_slab_ang": ["F 2.17, F 2.17, Ti 2.42"], "heights_over_the_clean_slab's_highest_atom_but_H_ang": [0.89], "largest_move_of_a_slab_atom_but_H_ang": 0.78, "bader_charge_e": 0.14, "atoms'_Hirshfeld_moments_muB": [0.0], "moment_of_the_cell_muB": 0.0, "work_function_eV": 4.0}}, "free_atom's_unpaired_electrons": {"r²SCAN+rVV10": 0.0, "RPBE": 0.0, "PBEsol": 0.0}, "bulk_metal_cohesive_energy_eV": {"r²SCAN+rVV10": 4.44, "RPBE": 3.09, "PBEsol": 4.44}, "clean_slab_in_r²SCAN+rVV10": {"work_function_eV": 4.28}, "other_runs": "Those of the lone adatom, the clean slab and the other references are in this pair's record of two atoms, and each smaller cluster's in its own.", "notes_on_the_results": {"doubts": ["With 2, 3 and 4 Pd a reacted structure lies lower in r²SCAN+rVV10, so the intact ones that the energies use are only metastable."]}, "run_times": ["relaxations with a learned potential, and not DFT, 4 runs (112 atoms): 1 to 35 s each on one shared H100.", "search for a cluster's structures on the learned potential PET-MAD-S v1.6.0 (112 atoms): 527 s on 8 vCPUs (AMD EPYC).", "search for a cluster's structures on the learned potential PET-OMat-S v1.0.0 (112 atoms): 531 s on 8 vCPUs (AMD EPYC).", "r²SCAN+rVV10 points of a first look at a cluster (first steps chosen on PET-MAD-S v1.6.0, corrected to them), in the DFT code, 6 runs (112 atoms): 20 to 22 s each on one H100.", "r²SCAN+rVV10 points of a first look at a cluster (first steps chosen on PET-OMat-S v1.0.0, corrected to them), in the DFT code, 7 runs (112 atoms): 18 to 19 s each on one H100.", "r²SCAN+rVV10 points of a first look at a cluster, in the DFT code, 4 runs (112 atoms): 11 to 12 s each on one H100.", "r²SCAN+rVV10 points that relax a cluster (first steps chosen on PET-OMat-S v1.0.0, corrected to them), in the DFT code, 3 runs (112 atoms): 41 to 83 s each on one H100.", "r²SCAN+rVV10 points that relax a cluster (first steps chosen on PET-MAD-S v1.6.0, corrected to them), in the DFT code (112 atoms): 28 s on one H100.", "r²SCAN+rVV10 points that relax a cluster, with the search for lower states (first steps chosen on PET-OMat-S v1.0.0, corrected to them), in the DFT code, 4 runs (112 atoms): 107 to 149 s each on one H100.", "r²SCAN+rVV10 points that relax a cluster, with the search for lower states, in the DFT code, 7 runs (112 atoms): 54 to 201 s each on one H100.", "RPBE points that relax a cluster, with the search for lower states, in the DFT code (112 atoms): 77 s on one H100.", "PBEsol points that relax a cluster, with the search for lower states, in the DFT code (112 atoms): 51 s on one H100.", "r²SCAN+rVV10 single points of a cluster lifted off its slab, with the search for lower states, in the DFT code (4 atoms): 12 s on one H100."]}